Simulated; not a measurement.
{"material": "Fm-3m Pt(110) on C2/m ZnV₂O₆(001)", "family": "metals on semiconductors and insulators", "design": {"substrate": "ZnV2O6", "film": "Pt", "fit": 1}, "method": "One abrupt interface between two stoichiometric slabs in vacuum, at 0 K, with the film strained to the substrate. Indices are on the axes of each space group's standard setting. Each crystal was relaxed beforehand in r²SCAN+rVV10 in VASP. The learned potential PET-MAD ranked its faces and endings, and with D3 chose the arrangement, and but for magnetic metals and some other magnets set the film's thinning and inner displacements and each slab's far face, which DFT holds as they are. r²SCAN+rVV10 in our DFT code (PAW, 480 eV, dipole correction) relaxed up to 6 Å on each side of the interface, and the same atoms of each slab alone, for up to three pairs of endings. The values are those of the pair with the highest work of separation less the cost of its two cuts, which is the potential's less what the bare slabs gain in DFT. Band edges are those of the unstrained bulk crystals in HSE06, plus any spin–orbit shift from r²SCAN in VASP, lined up by the atoms' potentials in each slab's middle, and followed to the interface along any field there.", "check_against_measurements": {"summary": "The barriers were compared with published measurements on 249 pairs, whatever face was measured and with a pair's two barriers related by its measured gap, and were 0.45 eV off for electrons and 0.53 for holes (root mean square), with the largest misses on wide gaps. Their differences between two substrates under one metal beat predicting none, though for electrons only narrowly without the gaps of over 5 eV, but those between two metals on one substrate didn't: they were 0.44 eV off against 0.38, though 70% of those measured at 0.2 eV or more had the right sign. The works were compared with those of 62 pairs, mostly from liquid drops on ceramics or glass and then raised by 28% (the median by which the solid metals' calculated surface energies exceed their liquids' measured surface tensions), and were 0.76 J/m² too high on average, most of all on nitrides, SiC and diamond, and their differences were worse than predicting none (1.04 against 0.54 J/m²). The dipole is unchecked. Where two metals' barriers were calculated to differ by 0.65 eV or more, the measured difference was typically a third of that, so a ranking of metals is the calculation's, and may not hold in real contacts. The 25 electron barriers that were calculated at 0.6 eV or less, with 1.5 eV or more for holes, were 0.5 eV too low on average. About a fifth of the library was added after this comparison: most of its magnets, ordered alloys and semimetals, every crystal of over 24 atoms, and those with Pr, Nd or a noble gas. Eleven electron barriers with those metals, seven of them Cr's, were then 0.77 eV off, or 0.43 without Cr on BN, which was 2.2 eV too low. Three more were stopped unfinished.", "properties": {"electron barrier": {"bar": "missed, with an error in a change of substrate of 0.63 eV, against a bar of 0.40 and 1.31 for predicting no change", "least_change_taken_as_resolved": "0.65 eV"}, "hole barrier": {"bar": "missed, with an error in a change of substrate of 0.80 eV, against a bar of 0.40 and 1.71 for predicting no change", "least_change_taken_as_resolved": "0.8 eV"}}, "failed": {"a barrier's change between two metals on one substrate": "an error of 0.44 eV, against a bar of 0.40 and 0.38 for predicting no change", "work of separation": "an error in a change of 1.04 J/m², against a bar of 0.45 and 0.54 for predicting no change"}}, "known_limit": "Against measurements of liquid metals on crystals with a gap, this method's works of separation did worse than predicting no change. They are those of ideal, clean faces, and can be many times the measured ones, above all on diamond, SiC and nitrides. Our DFT code often warns that a k-mesh, which is shifted off Γ, lacks the crystal's symmetry. For 107 bulk crystals with that warning, the HSE06 gaps were within 0.1 eV of VASP's. Its effect on the slabs is untested.", "warnings": ["Nothing tests how far the two crystals would react in time, or whether this interface could be grown. Other faces, endings or oxygen contents can give very different values."], "substrate": {"formula": "ZnV2O6", "space_group": "C2/m", "lattice_lengths_A": [9.21, 3.495, 6.505], "face": "(001)", "cells_in_the_ending": 1, "outer_planes_before_relaxing": "O, V at 0.5 Å, O at 0.9 Å, O at 2.0 Å", "on_the_relaxed_bare_face": "each element's outermost atom lies at a depth of 0.0 Å for O, 0.6 Å for V and 2.8 Å for Zn", "hse06_gap_eV": 3.58, "r2scan_rvv10_gap_without_spin_orbit_coupling_eV": 2.41, "spin_orbit_coupling_included": true, "bare_ionisation_energy_eV": 7.7, "bare_electron_affinity_eV": 4.12}, "film": {"formula": "Pt", "space_group": "Fm-3m", "lattice_lengths_A": [3.935, 3.935, 3.935], "face": "(110)", "cells_in_the_ending": 1, "outer_planes_before_relaxing": "Pt, Pt at 1.4 Å, Pt at 2.8 Å", "note": "The lattice lengths are the unstrained crystal's, and the bare levels the strained film's.", "bare_work_function_eV": 5.45}, "fit": "6 cells of Pt(110) on 4 of ZnV₂O₆(001), with [1-1-1] along [010], in 64.4 Å² and 198 atoms; the film is strained by +2.6% and −4.5% in the plane and +2.1% along its normal", "values": {"electron_barrier_eV": 1.03, "hole_barrier_eV": 2.56, "work_of_separation_J_per_m2": 1.3, "shortest_distance_across_A": 2.02, "interface_dipole_eV": 0.3}, "standard_errors": {}, "definitions": {"electron_barrier_eV": "The substrate's conduction edge less the Fermi level.", "hole_barrier_eV": "The Fermi level less the substrate's valence edge.", "work_of_separation_J_per_m2": "The energy to part the interface into two relaxed slabs, with the film still strained.", "shortest_distance_across_A": "The shortest distance between an atom of the substrate and one of the film.", "interface_dipole_eV": "How far joining raises the film's levels against the substrate's, from where a common vacuum level puts them."}, "search": ["the learned potential PET-MAD, with D3's dispersion, relaxed 32 placings, and has a work of separation of 1.30 J/m² for this one", "ZnV₂O₆ ends, before relaxing and in one cell of its face, in O, V at 0.5 Å, O at 0.9 Å, O at 2.0 Å"], "other_endings": [], "bonding": "shortest distance across 2.02 Å (Pt–O, the film's atom first); contacts within 1.17 times their covalent radii and 0.7 Å of both atoms' shortest: Pt–O 6.2 per nm² at 2.02–2.14 Å, Pt–V 4.7 per nm² at 2.69–2.82 Å", "structure": {"cell_A": [[-6.991, 0.0, 0.0], [0.0, -9.21, 0.0], [0.0, 0.0, 50.4]], "symbols": "O V O O Zn O O V O O V O O Zn O O V O O V O O Zn O O V O O V O O Zn O O V O O V O O Zn O O V O O V O O Zn O O V O O V O O Zn O O V O O V O O Zn O O V O O V O O Zn O O V O O V O O Zn O O V O O V O O Zn O O V O O V O O Zn O O V O O V O O Zn O O V O O V O O Zn O O V O O V O O Zn O O V O O V O O Zn O O V O Pt Pt Pt Pt Pt Pt Pt Pt Pt Pt Pt Pt Pt Pt Pt Pt Pt Pt Pt Pt Pt Pt Pt Pt Pt Pt Pt Pt Pt Pt Pt Pt Pt Pt Pt Pt Pt Pt Pt Pt Pt Pt Pt Pt Pt Pt Pt Pt Pt Pt Pt Pt Pt Pt", "substrate_atoms": 144, "positions_from_the_learned_potential_A": [[-3.5, -1.16, 6.96], [-5.24, -0.94, 7.59], [-3.49, -3.98, 8.08], [-5.24, -1.86, 8.98], [-3.5, -2.94, 9.73], [-5.24, -4.14, 10.4], [-3.49, -2.0, 11.43], [-3.49, -0.36, 11.84], [-5.24, -0.12, 12.37], [-5.24, -3.31, 13.13], [-3.5, -3.06, 13.64], [-3.5, -1.41, 14.03], [-3.5, -3.88, 15.1], [-3.5, -0.45, 15.74], [-5.24, -1.63, 16.39], [-5.24, -4.1, 17.45], [-5.24, -2.45, 17.85], [-3.5, -2.2, 18.36], [-5.24, -0.78, 19.12], [-3.5, -0.53, 19.64], [-5.24, -3.49, 20.03], [-3.5, -1.35, 21.09], [-5.24, -2.53, 21.74], [-3.5, -3.71, 22.39], [-5.24, -1.57, 23.45], [-3.5, -4.53, 23.84], [-5.24, -4.27, 24.36], [-3.49, -2.87, 25.15], [-5.25, -2.61, 25.64], [-5.25, -0.98, 26.04], [-5.3, -3.42, 27.08], [-3.38, -4.67, 27.67], [-3.64, -1.1, 28.51], [-3.52, -3.69, 29.3], [-3.59, -2.14, 29.82], [-5.26, -2.0, 30.61], [-6.99, -1.16, 6.96], [-1.74, -0.94, 7.59], [-6.99, -3.98, 8.08], [-1.74, -1.86, 8.98], [-0.0, -2.94, 9.73], [-1.75, -4.14, 10.4], [-6.99, -2.0, 11.43], [-6.99, -0.36, 11.84], [-1.75, -0.12, 12.37], [-1.75, -3.31, 13.13], [-0.0, -3.06, 13.64], [-6.99, -1.41, 14.03], [-6.99, -3.88, 15.1], [-0.0, -0.45, 15.74], [-1.75, -1.63, 16.39], [-1.75, -4.1, 17.45], [-1.75, -2.45, 17.85], [-0.0, -2.2, 18.36], [-1.75, -0.78, 19.12], [-0.0, -0.53, 19.64], [-1.75, -3.49, 20.03], [-6.99, -1.35, 21.09], [-1.75, -2.53, 21.74], [-0.0, -3.71, 22.39], [-1.75, -1.57, 23.45], [-6.99, -4.53, 23.84], [-1.75, -4.27, 24.36], [-0.01, -2.84, 25.11], [-1.74, -2.61, 25.64], [-1.75, -0.98, 26.09], [-1.7, -3.45, 27.09], [-6.94, -4.6, 27.73], [-6.92, -1.13, 28.58], [-0.07, -3.64, 29.46], [-0.03, -2.06, 29.95], [-1.86, -1.84, 30.39], [-1.75, -5.77, 6.96], [-3.49, -5.54, 7.59], [-1.74, -8.59, 8.08], [-3.49, -6.47, 8.98], [-1.75, -7.54, 9.73], [-3.49, -8.75, 10.4], [-1.75, -6.6, 11.43], [-1.75, -4.96, 11.84], [-3.5, -4.72, 12.37], [-3.5, -7.92, 13.13], [-1.75, -7.66, 13.64], [-1.75, -6.01, 14.03], [-1.75, -8.48, 15.1], [-1.75, -5.06, 15.74], [-3.5, -6.23, 16.39], [-3.5, -8.7, 17.45], [-3.5, -7.06, 17.85], [-1.75, -6.8, 18.36], [-3.5, -5.39, 19.12], [-1.75, -5.13, 19.64], [-3.5, -8.09, 20.03], [-1.75, -5.96, 21.09], [-3.5, -7.13, 21.74], [-1.75, -8.31, 22.39], [-3.5, -6.17, 23.45], [-1.75, -9.13, 23.84], [-3.5, -8.88, 24.36], [-1.75, -7.48, 25.14], [-3.5, -7.24, 25.64], [-3.49, -5.59, 26.01], [-3.5, -8.03, 27.11], [-1.82, -9.19, 27.74], [-1.66, -5.76, 28.45], [-1.65, -8.24, 29.44], [-1.63, -6.65, 29.86], [-3.41, -6.27, 30.39], [-5.24, -5.77, 6.96], [-6.99, -5.54, 7.59], [-5.24, -8.59, 8.08], [-6.99, -6.47, 8.98], [-5.24, -7.54, 9.73], [-6.99, -8.75, 10.4], [-5.24, -6.6, 11.43], [-5.24, -4.96, 11.84], [-0.0, -4.72, 12.37], [0.0, -7.92, 13.13], [-5.24, -7.66, 13.64], [-5.24, -6.01, 14.03], [-5.24, -8.48, 15.1], [-5.24, -5.06, 15.74], [-0.0, -6.23, 16.39], [-0.0, -8.7, 17.45], [-6.99, -7.06, 17.85], [-5.24, -6.8, 18.36], [0.0, -5.39, 19.12], [-5.24, -5.13, 19.64], [-6.99, -8.09, 20.03], [-5.24, -5.96, 21.09], [0.0, -7.13, 21.74], [-5.24, -8.31, 22.39], [-0.0, -6.17, 23.45], [-5.24, -9.13, 23.84], [0.0, -8.88, 24.36], [-5.24, -7.47, 25.13], [-6.99, -7.24, 25.65], [-6.98, -5.6, 26.05], [-6.97, -8.06, 27.1], [-5.28, -0.01, 27.75], [-5.24, -5.75, 28.46], [-5.22, -8.19, 29.47], [-5.19, -6.61, 29.89], [-6.92, -6.3, 30.53], [-0.31, -0.38, 43.44], [-2.64, -8.82, 42.19], [-2.65, -1.92, 40.7], [-2.65, -8.82, 39.28], [-0.32, -0.38, 37.88], [-2.65, -8.82, 36.46], [-0.32, -0.37, 35.07], [-2.64, -8.81, 33.6], [-0.23, -0.43, 32.32], [-0.31, -4.99, 43.44], [-2.64, -4.22, 42.19], [-2.65, -6.52, 40.7], [-2.65, -4.22, 39.28], [-0.32, -4.98, 37.88], [-2.65, -4.22, 36.45], [-0.33, -4.99, 35.03], [-2.66, -4.21, 33.54], [-0.34, -4.99, 32.14], [-2.64, -1.92, 43.44], [-4.97, -1.15, 42.19], [-4.98, -3.45, 40.7], [-4.98, -1.15, 39.28], [-2.65, -1.92, 37.88], [-4.98, -1.17, 36.49], [-2.65, -1.93, 34.98], [-4.95, -1.16, 33.65], [-2.55, -1.87, 32.31], [-2.64, -6.52, 43.44], [-4.97, -5.75, 42.19], [-4.98, -8.06, 40.7], [-4.98, -5.75, 39.28], [-2.65, -6.52, 37.88], [-4.97, -5.75, 36.47], [-2.66, -6.5, 34.98], [-5.04, -5.67, 33.54], [-2.75, -6.54, 32.3], [-4.97, -3.45, 43.44], [-0.31, -2.68, 42.19], [-0.32, -4.99, 40.7], [-0.32, -2.68, 39.28], [-4.98, -3.45, 37.88], [-0.34, -2.69, 36.47], [-4.98, -3.46, 35.04], [-0.28, -2.77, 33.57], [-4.98, -3.41, 32.18], [-4.97, -8.06, 43.44], [-0.31, -7.29, 42.19], [-0.32, -0.38, 40.7], [-0.32, -7.29, 39.28], [-4.98, -8.05, 37.88], [-0.33, -7.27, 36.48], [-4.99, -8.05, 35.07], [-0.37, -7.28, 33.57], [-5.04, -8.07, 32.38]], "relaxed_positions_A": [[-3.5, -1.16, 6.96], [-5.24, -0.94, 7.59], [-3.49, -3.98, 8.08], [-5.24, -1.86, 8.98], [-3.5, -2.94, 9.73], [-5.24, -4.14, 10.4], [-3.49, -2.0, 11.43], [-3.49, -0.36, 11.84], [-5.24, -0.12, 12.37], [-5.24, -3.31, 13.13], [-3.5, -3.06, 13.64], [-3.5, -1.41, 14.03], [-3.5, -3.88, 15.1], [-3.5, -0.45, 15.74], [-5.24, -1.63, 16.39], [-5.24, -4.1, 17.45], [-5.24, -2.45, 17.85], [-3.5, -2.2, 18.36], [-5.24, -0.78, 19.12], [-3.5, -0.53, 19.64], [-5.24, -3.49, 20.03], [-3.5, -1.35, 21.09], [-5.24, -2.53, 21.74], [-3.5, -3.71, 22.39], [-5.24, -1.57, 23.45], [-3.5, -4.53, 23.84], [-5.24, -4.27, 24.36], [-3.49, -2.89, 25.16], [-5.25, -2.62, 25.66], [-5.25, -0.98, 26.04], [-5.31, -3.43, 27.1], [-3.44, -4.75, 27.71], [-3.6, -1.11, 28.48], [-3.44, -3.71, 29.29], [-3.55, -2.16, 29.8], [-5.22, -2.08, 30.55], [-6.99, -1.16, 6.96], [-1.74, -0.94, 7.59], [-6.99, -3.98, 8.08], [-1.74, -1.86, 8.98], [-0.0, -2.94, 9.73], [-1.75, -4.14, 10.4], [-6.99, -2.0, 11.43], [-6.99, -0.36, 11.84], [-1.75, -0.12, 12.37], [-1.75, -3.31, 13.13], [0.0, -3.06, 13.64], [-6.99, -1.41, 14.03], [-6.99, -3.88, 15.1], [0.0, -0.45, 15.74], [-1.75, -1.63, 16.39], [-1.75, -4.1, 17.45], [-1.75, -2.45, 17.85], [0.0, -2.2, 18.36], [-1.75, -0.78, 19.12], [0.0, -0.53, 19.64], [-1.75, -3.49, 20.03], [-6.99, -1.35, 21.09], [-1.75, -2.53, 21.74], [0.0, -3.71, 22.39], [-1.75, -1.57, 23.45], [-6.99, -4.53, 23.84], [-1.75, -4.27, 24.36], [-0.0, -2.86, 25.11], [-1.74, -2.63, 25.66], [-1.74, -0.99, 26.09], [-1.69, -3.46, 27.09], [-6.95, -4.61, 27.79], [-6.93, -1.13, 28.6], [-0.12, -3.65, 29.51], [-0.01, -2.06, 29.98], [-1.86, -1.84, 30.42], [-1.75, -5.77, 6.96], [-3.49, -5.54, 7.59], [-1.74, -8.59, 8.08], [-3.49, -6.47, 8.98], [-1.75, -7.54, 9.73], [-3.49, -8.75, 10.4], [-1.75, -6.6, 11.43], [-1.75, -4.96, 11.84], [-3.5, -4.72, 12.37], [-3.5, -7.92, 13.13], [-1.75, -7.66, 13.64], [-1.75, -6.01, 14.03], [-1.75, -8.48, 15.1], [-1.75, -5.06, 15.74], [-3.5, -6.23, 16.39], [-3.5, -8.7, 17.45], [-3.5, -7.06, 17.85], [-1.75, -6.8, 18.36], [-3.5, -5.39, 19.12], [-1.75, -5.13, 19.64], [-3.5, -8.09, 20.03], [-1.75, -5.96, 21.09], [-3.5, -7.13, 21.74], [-1.75, -8.31, 22.39], [-3.5, -6.17, 23.45], [-1.75, -9.13, 23.84], [-3.5, -8.88, 24.36], [-1.75, -7.49, 25.15], [-3.5, -7.25, 25.65], [-3.5, -5.59, 26.01], [-3.5, -8.03, 27.11], [-1.83, -9.25, 27.78], [-1.69, -5.78, 28.41], [-1.66, -8.27, 29.45], [-1.65, -6.67, 29.83], [-3.4, -6.31, 30.39], [-5.24, -5.77, 6.96], [-6.99, -5.54, 7.59], [-5.24, -8.59, 8.08], [-6.99, -6.47, 8.98], [-5.24, -7.54, 9.73], [-6.99, -8.75, 10.4], [-5.24, -6.6, 11.43], [-5.24, -4.96, 11.84], [0.0, -4.72, 12.37], [0.0, -7.92, 13.13], [-5.24, -7.66, 13.64], [-5.24, -6.01, 14.03], [-5.24, -8.48, 15.1], [-5.24, -5.06, 15.74], [0.0, -6.23, 16.39], [0.0, -8.7, 17.45], [-6.99, -7.06, 17.85], [-5.24, -6.8, 18.36], [0.0, -5.39, 19.12], [-5.24, -5.13, 19.64], [-6.99, -8.09, 20.03], [-5.24, -5.96, 21.09], [0.0, -7.13, 21.74], [-5.24, -8.31, 22.39], [0.0, -6.17, 23.45], [-5.24, -9.13, 23.84], [0.0, -8.88, 24.36], [-5.24, -7.49, 25.14], [-6.99, -7.24, 25.67], [-6.98, -5.6, 26.07], [-6.97, -8.07, 27.11], [-5.29, -0.06, 27.77], [-5.22, -5.71, 28.51], [-5.24, -8.22, 29.45], [-5.21, -6.65, 29.92], [-6.95, -6.29, 30.5], [-0.39, -0.37, 43.44], [-2.72, -8.82, 42.18], [-2.72, -1.91, 40.7], [-2.72, -8.82, 39.27], [-0.39, -0.37, 37.88], [-2.7, -8.82, 36.44], [-0.32, -0.38, 35.05], [-2.62, -8.8, 33.59], [-0.15, -0.44, 32.29], [-0.39, -4.98, 43.44], [-2.72, -4.21, 42.18], [-2.72, -6.51, 40.7], [-2.72, -4.21, 39.27], [-0.39, -4.98, 37.88], [-2.69, -4.21, 36.43], [-0.34, -4.98, 35.03], [-2.62, -4.21, 33.57], [-0.34, -5.03, 32.14], [-2.72, -1.91, 43.44], [-5.05, -1.14, 42.18], [-5.05, -3.44, 40.7], [-5.05, -1.14, 39.27], [-2.72, -1.91, 37.88], [-5.02, -1.15, 36.47], [-2.62, -1.91, 35.0], [-4.9, -1.15, 33.65], [-2.5, -1.86, 32.33], [-2.72, -6.51, 43.44], [-5.05, -5.75, 42.18], [-5.05, -8.05, 40.7], [-5.05, -5.75, 39.27], [-2.72, -6.51, 37.88], [-5.03, -5.74, 36.46], [-2.69, -6.5, 34.99], [-5.05, -5.68, 33.57], [-2.74, -6.52, 32.29], [-5.05, -3.44, 43.44], [-0.39, -2.68, 42.18], [-0.39, -4.98, 40.7], [-0.39, -2.68, 39.27], [-5.05, -3.44, 37.88], [-0.37, -2.67, 36.44], [-4.97, -3.45, 35.06], [-0.19, -2.76, 33.55], [-4.9, -3.4, 32.2], [-5.05, -8.05, 43.44], [-0.39, -7.28, 42.18], [-0.39, -0.37, 40.7], [-0.39, -7.28, 39.27], [-5.05, -8.05, 37.88], [-0.4, -7.27, 36.46], [-5.03, -8.03, 35.09], [-0.36, -7.29, 33.58], [-5.02, -8.03, 32.37]], "largest_force_eV_per_A": 0.071}, "run_times": ["structure search with the learned potential PET-MAD and D3 (198 atoms): 304 s on 16 vCPUs (Intel Xeon).", "r²SCAN+rVV10 potentials and edges of a bulk crystal in our DFT code (9 atoms): 8 s on 16 vCPUs (AMD EPYC).", "HSE06 band edges of a bulk crystal in our DFT code (9 atoms): 9 s on 16 vCPUs (AMD EPYC).", "r²SCAN+rVV10 relaxation of a slab in our DFT code, 3 runs (54 to 198 atoms): 44 to 847 s each on 16 vCPUs (AMD EPYC).", "r²SCAN+rVV10 single point of a slab in our DFT code (198 atoms): 563 s on 60 vCPUs (AMD EPYC).", "r²SCAN+rVV10 single point of a slab in our DFT code, 2 runs (54 to 144 atoms): 73 to 330 s each on 16 vCPUs (AMD EPYC)."]}